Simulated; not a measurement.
{"material": "Pm-3m PbTiO₃(100) on R3m MoS₂(0001)", "family": "junctions of semiconductors and insulators", "design": {"substrate": "MoS2 R3m", "film": "PbTiO3 Pm-3m", "fit": 1}, "method": "One abrupt interface between two stoichiometric slabs in vacuum, at 0 K, with the film strained to the substrate. The bulk runs that line the slabs up are on that build too, but HSE06's edges are from an earlier one, and keep the places that they have there against the middle of r²SCAN+rVV10's gap. Indices are on the axes of each space group's standard setting. Each crystal was relaxed beforehand in r²SCAN+rVV10 in VASP. The learned potential PET-MAD ranked its faces and endings, and with D3 chose the arrangement, and but for magnetic metals and some other magnets set the film's thinning and inner displacements and each slab's far face, which DFT at first holds as they are. On earlier builds of our DFT code (PAW, 480 eV, dipole correction), r²SCAN+rVV10 first relaxed up to 6 Å on each side of the interface, and the same atoms of each slab alone, for up to three pairs of endings. The reported pair is the one that then had the highest work of separation less the cost of its two cuts, which is the potential's less what the bare slabs gain in DFT. Our DFT code's own optimiser moved every atom of the film, in the joined cell and alone, and the substrate's outer layers in the joined cell. The bare substrate stayed as it was. In the joined cell the film also started from the evenly strained crystal's heights, and the lower result counts. Band edges are those of the unstrained bulk crystals in HSE06, plus any spin–orbit shift, lined up by the atoms' potentials in each slab's middle, and followed to the interface along any field there. The spin–orbit shifts of PbTiO₃ are HSE06's own, on that build. They're how far the whole zone's edges move, against the mean potential, when the coupling is turned on. The spin–orbit shifts of MoS₂ are from r²SCAN in VASP.", "check_against_measurements": {"summary": "The valence offsets were compared with published measurements on 103 pairs, whatever face was measured, and the conduction offsets on 40, many of them derived from measured gaps. They were 0.91 and 0.93 eV off (root mean square). Half of the valence offsets were within 0.38 eV, but 19 missed by over 1 eV, and the worst by 3.9 eV. Sorted afterwards, those with a face that is said to be made neutral by a partly filled plane, or with a warning of a field, did no better than predicting no change, and those with a gap of over 6 eV were about 1.2 eV off. The work and the dipole are unchecked. About a fifth of the library was added after this comparison: most of its magnets, ordered alloys and semimetals, every crystal of over 24 atoms, and those with Pr, Nd or a noble gas.", "properties": {"valence offset": {"bar": "missed, with a mean error in a change of 0.92 eV, against a bar of 0.35 and 1.76 for predicting no change", "least_change_taken_as_resolved": "0.95 eV"}, "conduction offset": {"bar": "missed, with a mean error in a change of 0.70 eV, against a bar of 0.35 and 1.42 for predicting no change", "least_change_taken_as_resolved": "0.95 eV"}}}, "known_limit": "Our DFT code often warns that a k-mesh, which is shifted off Γ, lacks the crystal's symmetry. For 107 bulk crystals with that warning, the HSE06 gaps were within 0.1 eV of VASP's. Its effect on the slabs is untested.", "warnings": ["Nothing tests how far the two crystals would react in time, or whether this interface could be grown. Other faces, endings or oxygen contents can give very different values."], "caution": "Some of these results are doubtful; see the notes after them.", "substrate": {"formula": "MoS2", "space_group": "R3m", "lattice_lengths_A": [3.178, 3.178, 18.608], "face": "(0001)", "cells_in_the_ending": 1, "outer_planes_before_relaxing": "S, Mo at 1.6 Å", "on_the_relaxed_bare_face": "each element's outermost atom lies at a depth of 0.0 Å for S and 1.6 Å for Mo", "hse06_gap_eV": 1.41, "r2scan_rvv10_gap_without_spin_orbit_coupling_eV": 1.02, "spin_orbit_coupling_included": true, "bare_ionisation_energy_eV": 5.74, "bare_electron_affinity_eV": 4.32}, "film": {"formula": "PbTiO3", "space_group": "Pm-3m", "lattice_lengths_A": [3.93, 3.93, 3.93], "face": "(100)", "cells_in_the_ending": 1, "outer_planes_before_relaxing": "TiO₂, PbO at 2.0 Å", "on_the_relaxed_bare_face": "each element's outermost atom lies at a depth of 0.0 Å for O, 0.2 Å for Ti and 1.9 Å for Pb", "note": "The lattice lengths are the unstrained crystal's, and the bare levels the strained film's.", "hse06_gap_eV": 2.69, "r2scan_rvv10_gap_without_spin_orbit_coupling_eV": 1.9, "spin_orbit_coupling_included": true, "bare_ionisation_energy_eV": 6.3, "bare_electron_affinity_eV": 3.61}, "fit": "3 cells of PbTiO₃(100) on 5 of MoS₂(0001), with [011] along [10-10], in 43.7 Å² and 135 atoms; the film is strained by −1.0% and −4.7% in the plane, and started at +6.2% along its normal", "values": {"valence_offset_eV": -0.38, "conduction_offset_eV": 0.9, "work_of_separation_J_per_m2": 0.5, "shortest_distance_across_A": 2.94, "interface_dipole_eV": 0.19, "alignment": "straddling (type I), with the lower conduction edge in MoS₂ and the higher valence edge in MoS₂"}, "standard_errors": {}, "definitions": {"valence_offset_eV": "The film's valence edge less the substrate's.", "conduction_offset_eV": "The film's conduction edge less the substrate's.", "work_of_separation_J_per_m2": "The energy to part the interface into two relaxed slabs, with the film still strained.", "shortest_distance_across_A": "The shortest distance between an atom of the substrate and one of the film.", "interface_dipole_eV": "How far joining raises the film's levels against the substrate's, from where a common vacuum level puts them."}, "search": ["the learned potential PET-MAD, with D3's dispersion, relaxed 32 placings of 2 pairs of endings, and has a work of separation of 1.03 J/m² for this one", "MoS₂ ends, before relaxing and in one cell of its face, in S, Mo at 1.6 Å", "PbTiO₃ ends, before relaxing and in one cell of its face, in TiO₂, PbO at 2.0 Å"], "other_endings": ["ranked 0.38 J/m² behind, while the films were nearly rigid, was the pair with PbTiO₃ ending in PbO, TiO₂ at 2.0 Å", "only the first pair of endings had its film freed, so the others' values aren't given"], "bonding": "shortest distance across 2.94 Å (Ti–S, the film's atom first); contacts within 1.17 times their covalent radii and 0.7 Å of both atoms' shortest: Ti–S 4.6 per nm² at 2.94–2.97 Å", "structure": {"cell_A": [[0.0, 5.504, 0.0], [-7.944, -2.752, 0.0], [0.0, 0.0, 57.6]], "symbols": "S Mo S S Mo S S Mo S S Mo S S Mo S S Mo S S Mo S S Mo S S Mo S S Mo S S Mo S S Mo S S Mo S S Mo S S Mo S S Mo S S Mo S S Mo S S Mo S S Mo S Pb O Ti O O Pb O Ti O O Pb O Ti O O Pb O Ti O O Pb O Ti O O Pb O Ti O O Pb O Ti O O Pb O Ti O O Pb O Ti O O Pb O Ti O O Pb O Ti O O Pb O Ti O O Pb O Ti O O Pb O Ti O O Pb O Ti O O", "substrate_atoms": 60, "positions_from_the_learned_potential_A": [[-4.77, 0.93, 7.07], [-4.77, 2.76, 8.62], [-4.77, 0.93, 10.17], [-6.36, 0.0, 13.21], [-6.36, 1.83, 14.76], [-6.36, 0.0, 16.32], [-6.36, 1.83, 19.41], [-4.77, 0.92, 20.97], [-6.36, 1.83, 22.52], [-4.75, 0.91, 25.55], [-4.76, 2.79, 27.06], [-4.79, 0.94, 28.53], [-1.59, 0.93, 7.07], [-1.59, 2.76, 8.62], [-1.59, 0.93, 10.17], [-3.18, 0.0, 13.21], [-3.18, 1.83, 14.76], [-3.18, 0.0, 16.32], [-3.18, 1.83, 19.41], [-1.59, 0.92, 20.97], [-3.18, 1.83, 22.52], [-1.58, 0.92, 25.52], [-1.58, 2.75, 27.07], [-1.55, 0.91, 28.62], [-3.18, 3.68, 7.07], [-3.18, 0.01, 8.62], [-3.18, 3.68, 10.17], [-4.77, 2.75, 13.21], [-4.77, -0.92, 14.76], [-4.77, 2.75, 16.32], [-4.77, -0.92, 19.41], [-3.18, 3.67, 20.97], [-4.77, -0.92, 22.52], [-3.16, 3.68, 25.52], [-3.14, -0.01, 27.1], [-3.17, 3.65, 28.63], [-6.36, -1.83, 7.07], [-6.36, 0.01, 8.62], [-6.36, -1.82, 10.17], [-0.0, 0.0, 13.21], [-0.0, 1.83, 14.76], [-7.94, -2.75, 16.32], [-0.0, 1.83, 19.41], [-6.36, -1.83, 20.97], [-7.94, -0.92, 22.52], [-6.35, -1.84, 25.48], [-6.38, -0.02, 27.06], [-6.35, -1.84, 28.62], [-0.0, 3.68, 7.07], [-0.0, 0.01, 8.62], [-0.0, 3.68, 10.17], [-1.59, 2.75, 13.21], [-1.59, 4.59, 14.76], [-1.59, 2.75, 16.32], [-1.59, 4.59, 19.41], [-0.0, 3.67, 20.97], [-1.59, 4.59, 22.52], [-0.01, 3.67, 25.5], [-7.92, 2.75, 27.05], [-7.94, 0.93, 28.61], [-3.0, 0.23, 50.53], [-3.35, 3.43, 50.17], [-3.25, 3.33, 48.3], [-1.98, 2.0, 48.02], [-4.66, 2.03, 48.08], [-3.26, 0.57, 46.34], [-3.31, 3.39, 46.02], [-3.29, 3.38, 44.2], [-1.97, 2.0, 43.86], [-4.61, 2.0, 43.86], [-3.29, 0.63, 42.21], [-3.29, 3.37, 41.81], [-3.29, 3.38, 40.03], [-1.97, 2.0, 39.69], [-4.61, 2.0, 39.69], [-3.29, 0.63, 38.04], [-3.29, 3.37, 37.64], [-3.31, 3.39, 35.81], [-1.97, 1.99, 35.55], [-4.61, 1.95, 35.54], [-3.3, 0.7, 33.85], [-3.31, 3.33, 33.54], [-3.16, 3.46, 31.7], [-2.32, 1.78, 31.48], [-4.88, 1.07, 30.04], [-0.35, 2.98, 50.53], [-0.71, 0.67, 50.17], [-0.6, 0.57, 48.3], [-7.27, 2.0, 48.02], [-2.01, 4.79, 48.08], [-0.61, 3.32, 46.34], [-0.66, 0.63, 46.02], [-0.64, 0.63, 44.2], [-7.26, 2.0, 43.86], [-1.97, 4.75, 43.86], [-0.64, 3.38, 42.21], [-0.64, 0.62, 41.81], [-0.64, 0.63, 40.03], [-7.26, 2.0, 39.69], [-1.97, 4.75, 39.69], [-0.64, 3.38, 38.04], [-0.64, 0.62, 37.64], [-0.62, 0.64, 35.82], [-7.28, 1.96, 35.52], [-1.97, 4.74, 35.54], [-0.63, 3.42, 33.89], [-0.7, 0.63, 33.48], [-0.78, 0.64, 31.7], [-7.14, 2.04, 31.48], [-1.86, 4.63, 31.36], [-5.65, 2.98, 50.53], [-6.0, 0.67, 50.17], [-5.9, 0.57, 48.3], [-4.62, -0.75, 48.02], [-7.31, -0.72, 48.08], [-5.91, 3.32, 46.34], [-5.95, 0.63, 46.02], [-5.94, 0.63, 44.2], [-4.62, -0.76, 43.86], [-7.26, -0.75, 43.86], [-5.94, 3.38, 42.21], [-5.94, 0.62, 41.81], [-5.94, 0.63, 40.03], [-4.62, -0.76, 39.69], [-7.26, -0.75, 39.69], [-5.94, 3.38, 38.04], [-5.94, 0.62, 37.64], [-5.93, 0.62, 35.84], [-4.65, -0.79, 35.56], [-7.27, -0.75, 35.52], [-5.87, 3.44, 33.59], [-5.88, 0.47, 33.31], [-6.22, 0.47, 31.52], [-4.77, -1.27, 31.4], [-7.52, -0.72, 31.27]], "relaxed_positions_A": [[-4.77, 0.93, 7.07], [-4.77, 2.76, 8.62], [-4.77, 0.93, 10.17], [-6.36, 0.0, 13.21], [-6.36, 1.83, 14.76], [-6.36, 0.0, 16.32], [-6.36, 1.83, 19.41], [-4.77, 0.92, 20.97], [-6.36, 1.83, 22.52], [-4.76, 1.03, 25.64], [-4.78, 2.87, 27.19], [-4.79, 1.05, 28.75], [-1.59, 0.93, 7.07], [-1.59, 2.76, 8.62], [-1.59, 0.93, 10.17], [-3.18, 0.0, 13.21], [-3.18, 1.83, 14.76], [-3.18, 0.0, 16.32], [-3.18, 1.83, 19.41], [-1.59, 0.92, 20.97], [-3.18, 1.83, 22.52], [-1.6, 1.04, 25.66], [-1.59, 2.88, 27.22], [-1.56, 1.04, 28.76], [-3.18, 3.68, 7.07], [-3.18, 0.01, 8.62], [-3.18, 3.68, 10.17], [-4.77, 2.75, 13.21], [-4.77, -0.92, 14.76], [-4.77, 2.75, 16.32], [-4.77, -0.92, 19.41], [-3.18, 3.67, 20.97], [-4.77, -0.92, 22.52], [-3.18, 3.8, 25.66], [-3.18, 0.13, 27.22], [-3.2, 3.79, 28.77], [-6.36, -1.83, 7.07], [-6.36, 0.01, 8.62], [-6.36, -1.82, 10.17], [0.0, 0.0, 13.21], [0.0, 1.83, 14.76], [-7.94, -2.75, 16.32], [0.0, 1.83, 19.41], [-6.36, -1.83, 20.97], [-7.94, -0.92, 22.52], [-6.36, -1.72, 25.63], [-6.36, 0.12, 27.18], [-6.36, -1.71, 28.75], [-0.0, 3.68, 7.07], [-0.0, 0.01, 8.62], [-0.0, 3.68, 10.17], [-1.59, 2.75, 13.21], [-1.59, 4.59, 14.76], [-1.59, 2.75, 16.32], [-1.59, 4.59, 19.41], [0.0, 3.67, 20.97], [-1.59, 4.59, 22.52], [-0.01, 3.79, 25.64], [-7.94, 2.87, 27.19], [-7.94, 1.05, 28.74], [-3.63, 0.69, 49.67], [-3.62, 3.91, 49.66], [-3.64, 3.74, 47.74], [-2.24, 2.55, 47.73], [-5.01, 2.54, 47.73], [-3.63, 0.86, 45.64], [-3.63, 3.91, 45.67], [-3.64, 3.75, 43.66], [-2.27, 2.51, 43.66], [-4.98, 2.51, 43.66], [-3.64, 0.89, 41.62], [-3.63, 3.9, 41.64], [-3.64, 3.75, 39.62], [-2.27, 2.51, 39.63], [-4.98, 2.5, 39.62], [-3.64, 0.9, 37.57], [-3.63, 3.88, 37.6], [-3.64, 3.74, 35.62], [-2.28, 2.49, 35.59], [-4.98, 2.49, 35.6], [-3.63, 0.96, 33.44], [-3.63, 3.84, 33.56], [-3.64, 3.76, 31.68], [-2.29, 2.47, 31.58], [-4.96, 2.47, 31.54], [-1.01, 3.44, 49.67], [-0.99, 1.16, 49.66], [-0.99, 0.98, 47.75], [-7.54, 2.54, 47.73], [-2.37, 5.29, 47.73], [-1.0, 3.61, 45.64], [-0.98, 1.16, 45.67], [-0.99, 1.0, 43.66], [-7.57, 2.51, 43.65], [-2.33, 5.26, 43.66], [-1.0, 3.64, 41.62], [-0.98, 1.14, 41.64], [-0.99, 1.0, 39.63], [-7.57, 2.51, 39.62], [-2.33, 5.25, 39.63], [-1.0, 3.66, 37.57], [-0.98, 1.13, 37.6], [-0.98, 0.99, 35.62], [-7.58, 2.49, 35.6], [-2.33, 5.24, 35.59], [-1.0, 3.72, 33.44], [-0.97, 1.09, 33.56], [-0.99, 1.01, 31.68], [-7.59, 2.47, 31.54], [-2.32, 5.22, 31.58], [-6.29, 3.45, 49.67], [-6.28, 1.16, 49.67], [-6.28, 0.98, 47.77], [-4.9, -0.21, 47.74], [-7.65, -0.22, 47.73], [-6.29, 3.61, 45.65], [-6.28, 1.16, 45.66], [-6.28, 1.0, 43.69], [-4.92, -0.24, 43.66], [-7.63, -0.24, 43.65], [-6.29, 3.64, 41.63], [-6.28, 1.14, 41.63], [-6.28, 1.0, 39.65], [-4.92, -0.25, 39.62], [-7.62, -0.25, 39.62], [-6.29, 3.66, 37.58], [-6.28, 1.13, 37.6], [-6.28, 0.99, 35.65], [-4.93, -0.26, 35.59], [-7.62, -0.26, 35.59], [-6.29, 3.73, 33.43], [-6.28, 1.1, 33.56], [-6.29, 1.01, 31.71], [-4.94, -0.29, 31.57], [-7.6, -0.29, 31.55]], "largest_force_eV_per_A": 0.022}, "notes_on_the_results": {"warnings": ["In the slab of PbTiO₃, the elements' potentials have shifted from the bulk's by amounts that differ by 0.39 eV, and their mean places its edges.", "In the joined cell, through much of the slab of PbTiO₃, some distances between neighbours have changed by about 0.3 Å beyond any strain, so it may no longer have the structure that is named.", "The film is thin, and has vacuum above it, so one under an electrode could keep more polarisation. Where the cell is wide enough, it may have lost its field by splitting into columns that are polarised in opposite directions, in a pattern that depends on the cell and can differ between the joined cell and the film alone. The comparison with measurements had nearly rigid films, and doesn't test a freed one.", "The pairs of endings were ranked with nearly rigid films, and another could come first if its film were freed too. The standard errors don't allow for that, or for a tie.", "The comparison with measurements had no search of the whole zone, and took every spin–orbit shift from r²SCAN, so it doesn't test how the edges of PbTiO₃ are found here."]}, "run_times": ["structure search with the learned potential PET-MAD and D3 (135 atoms): 281 s on 16 vCPUs (AMD EPYC).", "r²SCAN+rVV10 potentials and edges of a bulk crystal in our DFT code, 2 runs (3 to 5 atoms): 7 to 9 s each on 16 vCPUs (AMD EPYC).", "HSE06 band edges of a bulk crystal in our DFT code, 2 runs (3 to 5 atoms): 5 to 17 s each on 16 vCPUs (AMD EPYC).", "r²SCAN+rVV10 relaxation of a slab in our DFT code, 5 runs (60 to 135 atoms): 28 to 836 s each on 16 vCPUs (AMD EPYC, Intel Xeon).", "r²SCAN+rVV10 single point of a slab in our DFT code, 5 runs (60 to 135 atoms): 27 to 273 s each on 16 vCPUs (AMD EPYC).", "r²SCAN+rVV10 single point of a slab in our DFT code, 3 runs (135 atoms): 193 to 645 s each on 16 vCPUs (AMD EPYC, Intel Xeon).", "r²SCAN+rVV10 single point of a slab in our DFT code, 3 runs (60 to 75 atoms): 49 to 88 s each on 8 vCPUs (AMD EPYC, Intel Xeon).", "potentials and band edges of a bulk crystal in our DFT code, in r²SCAN+rVV10, 2 runs (3 to 5 atoms): 3 to 10 s each on 16 vCPUs (AMD EPYC).", "r²SCAN+rVV10 relaxation of a slab in our DFT code, by its own optimiser, 3 runs (75 to 135 atoms): 310 to 518 s each on 32 vCPUs (AMD EPYC, Intel Xeon).", "HSE06 band edges of MoS₂, at listed points and over the zone, in our DFT code (3 atoms): 16 s on 16 vCPUs (AMD EPYC).", "HSE06 band edges of PbTiO₃, at listed points and over the zone, in our DFT code (5 atoms): 7 s on 16 vCPUs (AMD EPYC).", "HSE06 band edges of PbTiO₃ over the zone, without and with spin–orbit coupling, each started from r²SCAN, in our DFT code (5 atoms): 71 s on 16 vCPUs (Intel Xeon)."]}